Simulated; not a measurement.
{"property": "how strain changes a point defect's energies", "host": "β-Ga2O3", "formula": "Ga2O3", "defect": "Ge on a site of Ga paired with a vacancy of O", "symbol": "Ge_Ga–v_O", "method": "Plane-wave PAW DFT, in a supercell of 170 sites with one k-point away from Γ, Gaussian smearing of 0.01 eV and no symmetry, at 0 K and without vibrations, dispersion or spin–orbit coupling. Each charge starts from its own lowest site, structure and spin, which a search of many sites, rebonded shapes and random moves had found in r²SCAN and HSE06, without strain and with an older build. HSE06 relaxed the atoms to 0.005 eV/Å without strain, and to 0.01 at each strain of the series. DD-r²SCAN and r²SCAN each moved the atoms again, without strain. Each method has its own lattice and elastic constants, and its cutoff's middle is 510 eV in HSE06, 570 eV in DD-r²SCAN and 570 eV in r²SCAN. DD-r²SCAN is a dielectric-dependent global hybrid on r²SCAN, whose 26.5% of exact exchange is the inverse of r²SCAN's optical permittivity. G₀W₀ gives only the slope of the host's gap, on r²SCAN's orbitals and lattice and among 4×2×2 k-points, and warned that its gap or screening isn't converged. Each relaxed cell was searched for lower electronic states. A strained one starts from the unstrained structure and magnetic order, so another form may come lower under strain. Dipoles come from the stress less the perfect supercell's, averaged over the defect's own symmetry. Charged formation energies have Kumagai and Oba's correction, with r²SCAN's static permittivity and its slope in the strain. Their dipoles take the band edge's own slope, in place of the program's estimated offset.", "known_error": "Against measurements, and as a share of their mean size, HSE06 missed the volumes of 12 dopants in Si, Ge, GaAs and diamond by 20% on average, the pressure shifts of 16 levels in Si, Ge, GaAs and InP by 19%, and the traceless dipoles of 6 defects in Si and diamond by 26%, with every clear sign right. Most of those levels' shifts are largely the band's own. No other host was checked, and so no oxide or nitride.", "definitions": "Strain and stress are positive in tension. The conventional cell's a lies along x and its b in the plane of x and y, and tensors are listed as xx, yy, zz, yz, xz and xy. The elastic dipole is minus the formation energy's slope in the strain, with the atoms' chemical potentials fixed. The relaxation volume is that energy's slope in the pressure, where 1 Å³ is 6.24 meV/GPa. It's the crystal's change of volume at a fixed number of sites. An atom's listed neighbours are only its nearest, and may leave out bonds that are over about a tenth longer. So these volumes and the series leave out the new site that a vacancy's atom may take elsewhere, which its formation volume and enthalpy would include. A charged defect's values depend on where its electrons go, and have the Fermi level tied to the valence band's top unless they name the conduction band. Where a strain splits either edge, dipoles and slopes take its mean, while the series takes the highest valence state and the lowest conduction one. Under biaxial strain the crystal is a film on the named plane with a free face, and under uniaxial stress a bar along the named direction with free sides, both by linear elasticity. The values hold only for the printed form and its copies under the host's symmetry. Any form on an unlike site or along an unlike bond wasn't strained, though it can lie close in energy and have slopes of the other sign.", "notes": ["By the search it can also take the charge +3, at which it wasn't strained."], "host_crystal": {"space_group": "C2/m", "a_b_c_Å": {"HSE06": [12.279, 3.042, 5.808], "DD-r²SCAN": [12.163, 3.017, 5.77], "r²SCAN": [12.256, 3.04, 5.809]}, "β_in_HSE06_degrees": 103.8, "volume_per_atom_Å3": {"HSE06": 10.53, "DD-r²SCAN": 10.28, "r²SCAN": 10.51}, "bulk_modulus_GPa": {"HSE06": 181, "DD-r²SCAN": 197, "r²SCAN": 181}, "elastic_constants_in_HSE06_GPa": {"C11": 246, "C12": 127, "C13": 135, "C15": -19, "C22": 357, "C23": 81, "C25": 14, "C33": 358, "C35": 8, "C44": 52, "C46": 18, "C55": 76, "C66": 99}, "band_gap_eV": {"HSE06": 4.19, "DD-r²SCAN": 5.74, "r²SCAN": 3.02}, "gap_under_pressure_meV_per_GPa": {"HSE06": 46.3, "DD-r²SCAN": 44.7, "r²SCAN": 45.0, "G₀W₀": 53.8}, "dipole_to_add_per_unit_charge_for_the_conduction_band_in_HSE06_eV": [8.4, 7.8, 9.0, 0.0, -0.6, 0.0]}, "states": [{"charge": 1, "net_spin_μB": 0, "structure_in_HSE06": {"point_group_within_0.1_Å": "1", "in_words": "One Ge has 3 O at 1.81 to 1.84 Å and 1 Ga at 2.60 Å, and lies 0.27 Å from a site of Ga, which in the perfect crystal has 4 neighbours at a mean 1.84 Å. A site of O, which in the perfect crystal has 3 neighbours at a mean 1.87 Å, is empty, with 1 Ge at 1.61 Å, 1 Ga at 1.71 Å and 1 Ga at 2.18 Å from its middle.", "nearest_atoms_Å": ["Ge -0.48 0.63 -0.14", "Ga -0.54 -1.98 -0.15", "O -0.98 0.88 -1.86", "O -1.83 0.89 1.08", "O 0.40 2.21 0.13", "Ga 2.63 -0.63 0.52"]}, "Bader_charges_and_volumes_in_HSE06": "Ge +1.57 e and 13.3 Å³; the perfect host's Ga +2.01 e and 7.7 Å³; the perfect host's O -1.34 e and 12.4 Å³", "elastic_dipole_eV": {"HSE06": [1.1, -10.7, -2.9, -0.1, 1.9, -0.7], "DD-r²SCAN": [0.8, -11.4, -3.3, -0.1, 2.1, -0.7], "r²SCAN": [0.5, -10.5, -2.8, -0.1, 1.7, -0.6]}, "relaxation_volume_Å3": {"HSE06": -3.0, "DD-r²SCAN": -3.1, "r²SCAN": -3.1}, "relaxation_volume_with_the_Fermi_level_at_the_conduction_band_Å3": {"HSE06": 4.4, "DD-r²SCAN": 4.1, "r²SCAN": 4.1}, "slopes_of_the_formation_energy": {"meV_per_%_of_biaxial_strain": {"(0 0 1)": {"HSE06": 77, "DD-r²SCAN": 82, "r²SCAN": 80}}, "meV_per_%_of_strain_under_uniaxial_stress": {"[1 0 0]": {"HSE06": -58, "DD-r²SCAN": -58, "r²SCAN": -51}}}}], "agreement_of_the_methods": "Each of the defect's volumes and slopes has 3 methods. Of the 4 that aren't close to zero, they agree on every sign, and their range is a median 7% of the largest size.", "series_in_HSE06": {"hydrostatic_pressure": {"volume_change_%": [-1.5, 0.0, 1.5], "pressure_GPa": [2.8, 0.0, -2.63], "band_gap_eV": [4.316, 4.19, 4.065], "charge_+1": {"change_in_formation_energy_meV": [-55, 0, 45], "the_same_at_the_conduction_band_meV": [71, 0, -80], "mean_distance_from_Ge_to_its_3_nearest_O_Å": [1.822, 1.828, 1.835], "mean_distance_from_an_empty_site_of_O_to_its_neighbours_Å": [1.814, 1.834, 1.855]}}, "biaxial_strain_on_(0 0 1)": {"strain_%": [-2.0, -1.0, 0.0, 1.0, 2.0], "stress_GPa": [-7.17, -3.62, 0.0, 3.62, 7.17], "volume_change_per_unit_strain": 1.39, "band_gap_eV": [4.386, 4.293, 4.19, 4.038, 3.861], "rise_of_the_valence_top_beyond_its_mean_slope_meV": [-2, -1, 0, 41, 98], "charge_+1": {"change_in_formation_energy_meV": [-174, -82, 0, 110, 222], "the_same_at_the_conduction_band_meV": [22, 21, 0, -42, -108], "mean_distance_from_Ge_to_its_3_nearest_O_Å": [1.819, 1.824, 1.828, 1.834, 1.839], "mean_distance_from_an_empty_site_of_O_to_its_neighbours_Å": [1.79, 1.811, 1.834, 1.859, 1.885]}}, "uniaxial_stress_along_[1 0 0]": {"strain_%": [-1.0, 0.0, 1.0], "stress_GPa": [-1.6, 0.0, 1.59], "volume_change_per_unit_strain": 0.39, "band_gap_eV": [4.221, 4.19, 4.157], "charge_+1": {"change_in_formation_energy_meV": [54, 0, -59], "the_same_at_the_conduction_band_meV": [85, 0, -93], "mean_distance_from_Ge_to_its_3_nearest_O_Å": [1.828, 1.828, 1.829], "mean_distance_from_an_empty_site_of_O_to_its_neighbours_Å": [1.819, 1.834, 1.849]}}}, "run_times": ["HSE06 relaxation and search for lower states of the perfect supercell, in the DFT code (170 atoms): 29 s on one H200.", "HSE06 relaxation and search for lower states, in the DFT code (169 atoms): 2,565 s on 16 vCPUs (Intel Xeon).", "HSE06 relaxations and searches for lower states under strain of the perfect supercell, in the DFT code, 2 runs (170 atoms): 53 to 57 s each on one H200.", "HSE06 relaxations and searches for lower states under strain of the perfect supercell, in the DFT code (170 atoms): 91 s on one H100.", "HSE06 relaxations and searches for lower states under strain, in the DFT code (169 atoms): 6,144 s on 16 vCPUs (AMD EPYC).", "DD-r²SCAN relaxation and search for lower states of the perfect supercell, in the DFT code (170 atoms): 42 s on one H200.", "DD-r²SCAN relaxation and search for lower states, in the DFT code (169 atoms): 1,835 s on 16 vCPUs (Intel Xeon).", "r²SCAN relaxation and search for lower states of the perfect supercell, in the DFT code (170 atoms): 139 s on 8 vCPUs (AMD EPYC).", "r²SCAN relaxation and search for lower states, in the DFT code (169 atoms): 342 s on 8 vCPUs (Intel Xeon)."]}